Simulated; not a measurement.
{"formula": "Sr5P4", "space_group": "Cmce", "property": "phonon spectrum", "method": {"name": "harmonic phonons by finite displacements in r²SCAN+rVV10", "program": "The DFT code for the forces and phonopy 4.13 for the interpolation, with our own scripts for the force constants and sums", "known_error": "In our tests of r²SCAN on insulators without moments, the highest optical frequency at Γ, without any longitudinal shift, was typically 1.3% from the measured one (91 crystals) and the entropy at 298 K 1.2% (62), with nine in ten within about 6 and 4%, but one soft polar mode was 30% too low."}, "notes": ["The force constants are from frozen waves at 6 distinct wavevectors, on a superlattice that is at least 15 Å across.", "The LO–TO splitting is from Born charges and ε∞ found by perturbation theory with r²SCAN.", "The sums over the modes are given whether or not the crystal survives to each temperature, and leave out anharmonicity and thermal expansion.", "An instability between the calculated wavevectors could be missed, as could a weak one to a uniform strain.", "The Debye temperature is that of a Debye spectrum with the same mean frequency, and can lie far from the usual one, which rests on the sound waves.", "The dispersion's lines are in the reciprocal axes of the conventional cell, and run from Γ up to the wave that doubles the primitive cell. A point with * is interpolated, which is least sure for the lowest branches, and can make a real mode imaginary. At ζ = 0 the longitudinal modes have their shift for that direction.", "Wavevectors q are in the reciprocal axes of the conventional cell."], "caution": "The crystal's structure or ground state is in some doubt; see the notes after the results.", "values": {"has_imaginary_modes": false, "highest_frequency_cm-1": 376, "optical_frequencies_at_gamma_cm-1": [53, 59, 67, 72, 79, 92, 96, 96, 98, 99, 100, 103, 112, 112, 118, 118, 119, 130, 130, 133, 134, 135, 137, 137, 138, 142, 154, 157, 163, 168, 178, 180, 180, 186, 188, 189, 189, 202, 204, 218, 221, 223, 224, 229, 231, 231, 243, 248, 259, 374, 376], "frequencies_at_zone_boundary_cm-1": {"q = (1, 0, 0)": [19, 57, 57, 59, 65, 72, 76, 80, 85, 92, 94, 99, 99, 102, 104, 105, 108, 109, 113, 119, 120, 126, 127, 134, 134, 135, 140, 143, 144, 152, 154, 162, 170, 180, 180, 182, 186, 188, 189, 201, 204, 209, 216, 221, 223, 226, 231, 243, 245, 247, 260, 273, 374, 376], "q = (0, 0, 1/2)": [42, 42, 57, 57, 70, 70, 76, 76, 87, 87, 95, 95, 95, 95, 111, 111, 116, 116, 119, 119, 124, 124, 128, 128, 132, 132, 145, 145, 156, 156, 157, 157, 176, 176, 180, 180, 186, 186, 191, 191, 202, 202, 220, 220, 226, 226, 234, 234, 251, 251, 261, 261, 374, 374], "q = (1/2, 1/2, 0)": [50, 50, 64, 64, 75, 75, 78, 78, 83, 83, 97, 97, 103, 103, 108, 108, 110, 110, 112, 112, 124, 124, 129, 129, 131, 131, 145, 145, 152, 152, 157, 157, 175, 175, 180, 180, 187, 187, 192, 192, 204, 204, 211, 211, 223, 223, 240, 240, 247, 247, 269, 269, 374, 374], "q = (1, 0, 1/2)": [59, 59, 67, 67, 69, 69, 83, 83, 86, 86, 87, 87, 103, 103, 112, 112, 113, 113, 115, 115, 127, 127, 133, 133, 133, 133, 137, 137, 138, 138, 156, 156, 172, 172, 180, 180, 189, 189, 189, 189, 209, 209, 210, 210, 221, 221, 250, 250, 254, 254, 255, 255, 374, 374], "q = (1/2, 1/2, 1/2)": [67, 67, 69, 69, 72, 72, 81, 81, 82, 82, 97, 97, 97, 97, 104, 104, 109, 109, 114, 114, 121, 121, 129, 129, 129, 129, 142, 142, 152, 152, 164, 164, 173, 173, 181, 181, 185, 185, 190, 190, 206, 206, 222, 222, 225, 225, 231, 231, 253, 253, 260, 260, 374, 374]}, "dispersion_cm-1": {"(ζ, 0, 0)": {"ζ = 0": [0, 0, 0, 53, 59, 67, 72, 79, 94, 96, 96, 98, 99, 100, 103, 111, 112, 118, 118, 119, 130, 130, 133, 134, 135, 137, 137, 138, 142, 154, 157, 163, 168, 178, 180, 186, 188, 189, 189, 201, 204, 216, 218, 221, 223, 224, 229, 231, 243, 249, 259, 278, 374, 376], "ζ = 1/2*": [19, 31, 52, 55, 61, 67, 73, 78, 85, 87, 95, 99, 102, 104, 106, 106, 112, 114, 117, 118, 127, 129, 131, 132, 133, 137, 140, 143, 146, 148, 151, 165, 168, 179, 180, 186, 187, 188, 189, 201, 204, 211, 217, 221, 223, 225, 231, 238, 243, 248, 260, 276, 374, 376], "ζ = 1": [19, 57, 57, 59, 65, 72, 76, 80, 85, 92, 94, 99, 99, 102, 104, 105, 108, 109, 113, 119, 120, 126, 127, 134, 134, 135, 140, 143, 144, 152, 154, 162, 170, 180, 180, 182, 186, 188, 189, 201, 204, 209, 216, 221, 223, 226, 231, 243, 245, 247, 260, 273, 374, 376]}, "(0, ζ, 0)": {"ζ = 0": [0, 0, 0, 53, 59, 69, 72, 79, 92, 96, 96, 98, 99, 100, 103, 111, 112, 118, 118, 119, 130, 132, 133, 134, 135, 137, 138, 142, 147, 154, 157, 163, 168, 178, 180, 180, 186, 188, 189, 197, 201, 204, 218, 221, 224, 229, 231, 231, 243, 248, 259, 280, 374, 376], "ζ = 1/2*": [43, 47, 66, 67, 67, 78, 80, 84, 90, 90, 91, 93, 94, 102, 108, 108, 108, 114, 115, 118, 119, 125, 127, 128, 131, 133, 137, 146, 151, 156, 156, 161, 173, 177, 180, 180, 183, 187, 193, 194, 204, 204, 209, 213, 221, 224, 240, 241, 242, 255, 264, 272, 374, 375], "ζ = 1": [19, 57, 57, 59, 65, 72, 76, 80, 85, 92, 94, 99, 99, 102, 104, 105, 108, 109, 113, 119, 120, 126, 127, 134, 134, 135, 140, 143, 144, 152, 154, 162, 170, 180, 180, 182, 186, 188, 189, 201, 204, 209, 216, 221, 223, 226, 231, 243, 245, 247, 260, 273, 374, 376]}, "(0, 0, ζ)": {"ζ = 0": [0, 0, 0, 59, 59, 67, 72, 79, 92, 96, 96, 98, 99, 100, 103, 112, 112, 118, 118, 119, 130, 133, 134, 135, 136, 137, 137, 138, 148, 154, 157, 163, 168, 178, 180, 180, 188, 189, 189, 194, 201, 218, 218, 223, 224, 229, 231, 231, 243, 249, 259, 267, 374, 376], "ζ = 1/4*": [24, 31, 50, 56, 60, 71, 73, 79, 80, 89, 89, 98, 101, 106, 107, 109, 111, 117, 119, 124, 125, 129, 129, 132, 132, 140, 144, 145, 147, 150, 158, 163, 168, 180, 180, 182, 185, 187, 190, 193, 199, 216, 218, 221, 224, 225, 228, 238, 245, 253, 257, 266, 374, 375], "ζ = 1/2": [42, 42, 57, 57, 70, 70, 76, 76, 87, 87, 95, 95, 95, 95, 111, 111, 116, 116, 119, 119, 124, 124, 128, 128, 132, 132, 145, 145, 156, 156, 157, 157, 176, 176, 180, 180, 186, 186, 191, 191, 202, 202, 220, 220, 226, 226, 234, 234, 251, 251, 261, 261, 374, 374]}}, "density_of_states": {"bin_width_cm-1": 20, "percent_of_modes": [0, 1, 3, 10, 9, 13, 12, 9, 6, 10, 7, 7, 5, 3, 0, 0, 0, 0, 4]}, "mean_frequency_cm-1": 156, "mean_frequency_by_element_cm-1": {"Sr": 113, "P": 209}, "debye_temperature_of_the_mean_frequency_K": 300, "widest_gap_cm-1": 94, "branch_groups": [{"branches": 52, "range_cm-1": [0, 280], "kinetic_energy_percent": {"Sr": 58, "P": 42}}, {"branches": 2, "range_cm-1": [374, 376], "kinetic_energy_percent": {"P": 100}}], "zero_point_energy_meV_per_atom": 29.0, "vibrational_free_energy_meV_per_atom": {"50 K": 28, "100 K": 24, "200 K": 3, "298 K": -28, "600 K": -169, "1000 K": -414}, "vibrational_entropy_J_per_K_mol_atoms": {"50 K": 4.0, "100 K": 12.6, "200 K": 26.3, "298 K": 35.5, "600 K": 52.4, "1000 K": 65.0}, "isochoric_heat_capacity_J_per_K_mol_atoms": {"50 K": 8.2, "100 K": 16.7, "200 K": 22.2, "298 K": 23.6, "600 K": 24.6, "1000 K": 24.8}, "isochoric_specific_heat_at_298_K_J_per_g_K": 0.378, "mean_on_site_force_constant_N_per_m": {"Sr": 75, "P": 89}, "rms_displacement_along_one_axis_at_298_K_Å": {"Sr": 0.102, "P": 0.099}, "rms_displacement_along_one_axis_at_0_K_Å": {"Sr": 0.044, "P": 0.055}, "rms_displacement_by_axis_at_298_K_Å": {"Sr": {"a": 0.097, "b": 0.107, "c": 0.102}, "P": {"a": 0.098, "b": 0.099, "c": 0.101}}}, "structure": {"cell": {"a": 15.729, "b": 7.918, "c": 7.963}, "sites": [["Sr", "4a", 0, 0, 0], ["Sr", "16g", 0.147, 0.1686, 0.3365], ["P", "8d", 0.1963, 0, 0], ["P", "8f", 0, 0.103, 0.6025]], "relaxed_in": "r²SCAN+rVV10", "starting_structure": "a guess, made by putting other elements into another crystal's structure, and relaxing or resizing it with learned potentials"}, "ground_state": {"method": "r²SCAN+rVV10", "program": "dft", "energy_above_hull_meV_per_atom": 0, "magnetic_order": "none"}, "notes_on_the_results": {"notes": ["The optical frequencies at Γ are without the shift of the longitudinal modes, which takes none above the highest.", "The zone's boundary is listed only where a wave doubles the cell. The softest mode there has 83% of its kinetic energy on Sr and 17% on P. Sr moves furthest.", "The remaining notes are on the crystal's structure and ground state.", "At its size, the gap in r²SCAN+rVV10 is typically 20 to 40% too narrow, by our tests, and can be under half the real one."]}, "run_times": {"this_property": ["r²SCAN+rVV10 single point (18 atoms, 48 k-points): 23 s on 4 vCPUs (AMD EPYC).", "r²SCAN+rVV10 single point, 72 runs: from 12 s (18 atoms, 48 k-points) to 74 s (36 atoms, 24 k-points) on 16 vCPUs, summing to 32 min.", "r²SCAN DFPT permittivity and Born charges with their ground state (18 atoms, 48 k-points, further k-points of its own for the field's response): 50 s on 16 vCPUs (AMD EPYC).", "phonopy, phonon spectrum and thermal properties from given force constants (18 atoms): 8 s on 4 vCPUs (Intel Xeon).", "phonopy, phonon density of states from given force constants (18 atoms): 3 s on 4 vCPUs (Intel Xeon).", "phonopy, phonon dispersion from given force constants (18 atoms): 2 s on 4 vCPUs (Intel Xeon).", "Together these used 8.8 vCPU-hours."]}}